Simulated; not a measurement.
{"formula": "SrCaAt4", "space_group": "P2/m", "property": "Bader charges", "method": {"name": "r²SCAN+rVV10, with Bader's analysis of the density", "program": "our DFT code", "known_error": "In our tests on over 100 crystals, our DFT code's and VASP's mean charges of an element differed by 0.01 e in the median, and by about 0.3 e at most, in perchlorates, where our DFT code's match a calculation with all the electrons."}, "notes": ["A Bader charge is not an oxidation state: in a salt it's usually smaller, and in an alloy it also counts how the atoms share the space.", "Our own script averages the atoms' charges, and gives any maximum of the density on a bond between two like atoms of a non-metal or metalloid to those atoms.", "The values leave out spin–orbit coupling.", "The remaining notes are on the crystal's structure and ground state.", "Nearly all the compounds of At from which the hull is built are copies of like elements' compounds, so a missing competing phase is likelier than usual.", "Spin–orbit coupling, left out unless a result names it, is strong in At. In our r²SCAN tests it raised four astatides' formation energies by 0.2 eV per At atom, lowered KAtF₄'s by as much, and narrowed the astatides' gaps by up to 0.9 eV.", "The gap in r²SCAN+rVV10 is typically 20 to 30% too narrow, by our tests.", "With spin–orbit coupling a gap in r²SCAN+rVV10 is usually too narrow, so it needn't be nearer the real one than the gap without."], "values": {"mean_charges_e": {"Sr": 1.5, "Ca": 1.5, "At": -0.75}, "mean_basin_volumes_Å3": {"Sr": 20.8, "Ca": 15.3, "At": 58.8}}, "structure": {"cell": {"a": 7.222, "b": 4.662, "c": 8.115, "beta": 90.17}, "sites": [["Sr", "1a", 0, 0, 0], ["Ca", "1f", 0, 0.5, 0.5], ["At", "2m", 0.2585, 0, 0.3445], ["At", "2n", 0.2673, 0.5, 0.8217]], "relaxed_in": "r²SCAN+rVV10", "starting_structure": "a guess, made by putting other elements into another crystal's structure, with its cell estimated from like compounds, by learned potentials and a fit to DFT's volumes"}, "ground_state": {"method": "r²SCAN+rVV10", "program": "our DFT code", "energy_above_hull_meV_per_atom": 4, "magnetic_order": "none"}, "run_times": {"this_property": ["Our DFT code, r²SCAN+rVV10 single point with Bader charges (6 atoms, 144 k-points): 44 s on 4 vCPUs (Intel Xeon)."]}}